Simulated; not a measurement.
{"property": "nucleation of a metal on a surface: a small cluster, flat against heaped", "metal": "Sn", "atoms": 4, "substrate": "W(110)", "series": ["Sn clusters on W(110), by the number of atoms", "Clusters of 4 atoms on W(110), by the metal", "Clusters of 4 Sn atoms, by the substrate"], "slab": "The slab was cut from the bulk crystal, and its lowest 48 atoms are held. Its cell has 96 atoms.", "method": "Plane-wave PAW DFT, with a dipole correction, a 3×3 k-mesh and 0.15 eV of Gaussian smearing, from which the energies are extrapolated to none. r²SCAN+rVV10 (cutoff 450 eV) chose the structures. RPBE (420 eV) and PBEsol (420 eV) relaxed those again wherever they give a value, with no wider search. Each of these has its own lattice constant. In the DFT code each final energy had a search for lower electronic states with collinear spins, which doesn't try every magnetic order. There is no spin–orbit, zero-point or thermal term, and no vibrations were calculated. The free atom is in each method's lowest state, which needn't be the real atom's.", "search": "The learned potentials PET-MAD-S v1.6.0 and PET-OMat-S v1.0.0 (with D3) relaxed 200 random, grown and altered starts, and any that split or came within 4.3 Å of its periodic image was dropped. r²SCAN+rVV10 at 450 eV on a 2×2 k-mesh shifted off Γ began to relax 10 of their low structures, and went on with 5, of which 2 had the full settings. A potential also chose some of the relaxations' steps, but every structure here ends on DFT's own forces (at most 0.06 eV/Å, or 0.08 in the other relaxed methods).", "definitions": "A cluster is heaped if an atom sits on top of others, or stands over 1.2 Å above one and clearly further from the slab, so an upright one counts. Any other is called flat, and can be tilted, puckered or even three-dimensional. Either may be a saddle. One under which a bond of the slab has parted counts apart, as reacted. Reactions, alloying and defects weren't searched for. But for their difference, the energies are of the lower of flat and heaped, and a positive binding is a gain.", "known_errors": "This method missed our own marks against measurements. In r²SCAN+rVV10, dimers' binding on metals had a median error of 47% (0.09 eV; always guessing the measured median gives 34%), too strong in 6 of 14, with the right sign in 10 of 11 changes over 0.1 eV. Lone atoms' binding, nearly all on metals, had a median error of 26% (0.53 eV; always guessing the measured median gives 15%), too strong in 21 of 26, with the right sign in 48 of 62 changes over 0.1 eV. Whether the flat cluster of six is the lower gave the observed wetting in 50 of 59 pairs, and wrongly said 'wets' in 9 and 'does not wet' in 0, while guessing that metals alone are wetted gets 50. No nitride, silica or passivated face was among these. A search of twice the effort from another seed, on 25 random pairs of this sort, ended over 0.1 eV lower for 8 of 129 structures and as much higher for 1 (by at most 1.2 eV, or 11% of that one's binding against free atoms). It found 6 forms that the first hadn't, and missed 3. With a denser mesh (and a metal one layer thicker) or a wider sheet, the binding per atom of 12 clusters of four against free atoms moved by at most 0.09 eV (2%). Heaped less flat moved by at most 0.11 eV (10% of its mean size), but for one case whose new search missed the lowest heap, by 2.0 eV.", "doubts": ["Some of these results are doubtful; see the notes after them."], "energies_eV": {"heaped less flat, for the whole cluster (positive if flat is lower)": {"r²SCAN+rVV10": 1.67, "RPBE": 1.43, "PBEsol": 1.56}, "binding per atom, against lone adatoms": {"r²SCAN+rVV10": 0.16, "RPBE": 0.13, "PBEsol": 0.17}, "binding of the last atom, against a lone adatom": {"r²SCAN+rVV10": 0.21, "RPBE": 0.16, "PBEsol": 0.22}, "binding per atom, against free atoms": {"r²SCAN+rVV10": 4.85, "RPBE": 4.01, "PBEsol": 4.9}, "binding against two clusters, of 2 and 2 atoms": {"r²SCAN+rVV10": 0.15, "RPBE": 0.11, "PBEsol": 0.15}}, "agreement_on_the_sign": {"heaped less flat, for the whole cluster (positive if flat is lower)": "all 3 methods agree", "binding per atom, against lone adatoms": "all 3 methods agree"}, "structures_in_r²SCAN+rVV10": {"surface_cell_ang": [[10.95, -7.74], [7.3, 10.33]], "flat": {"shape": "planar", "raised_atoms": 0, "distances_between_neighbours_ang": [3.0, 3.0, 3.07], "each_atom's_nearest_in_the_slab_ang": ["W 2.76, W 2.99", "W 2.76, W 2.99", "W 2.75, W 2.86, W 3.10", "W 2.75, W 2.86, W 3.10"], "heights_over_the_clean_slab's_highest_atom_but_H_ang": [2.38, 2.38, 2.28, 2.28], "largest_move_of_a_slab_atom_but_H_ang": 0.1, "bader_charge_e": -0.1, "atoms'_Hirshfeld_moments_muB": [0.0, 0.0, 0.0, 0.0], "moment_of_the_cell_muB": 0.0, "work_function_eV": 4.86, "binding_within_the_cluster_lifted_off_and_frozen_eV": 6.13, "binding_of_that_frozen_cluster_to_the_slab_eV": 13.27, "distance_to_its_periodic_image_ang": 6.8, "atoms_from_its_middle_ang": ["Sn 1.52 0.19 0.05", "Sn -1.52 -0.19 0.05", "Sn -2.28 2.71 -0.05", "Sn 2.28 -2.71 -0.05"], "nearest_slab_atoms_ang": ["W -1.32 3.92 -2.33", "W 1.32 -3.92 -2.33", "W -2.32 -1.35 -2.33", "W 2.32 1.35 -2.33", "W -3.23 1.22 -2.29", "W 3.23 -1.22 -2.29", "W -0.42 1.34 -2.26", "W 0.42 -1.34 -2.26", "W -4.11 3.86 -2.28", "W 4.11 -3.86 -2.28"]}, "heaped": {"shape": "three-dimensional", "raised_atoms": 1, "distances_between_neighbours_ang": [2.91, 2.91, 2.94, 3.2, 3.2, 3.7], "each_atom's_nearest_in_the_slab_ang": ["W 4.48", "W 2.68, W 2.93", "W 2.83, W 2.83, W 2.91", "W 2.68, W 2.93"], "heights_over_the_clean_slab's_highest_atom_but_H_ang": [4.47, 2.3, 2.3, 2.3], "largest_move_of_a_slab_atom_but_H_ang": 0.1, "bader_charge_e": -0.1, "atoms'_Hirshfeld_moments_muB": [0.0, 0.0, 0.0, 0.0], "moment_of_the_cell_muB": 0.0, "work_function_eV": 4.53, "binding_within_the_cluster_lifted_off_and_frozen_eV": 8.01, "binding_of_that_frozen_cluster_to_the_slab_eV": 9.71, "distance_to_its_periodic_image_ang": 9.0, "atoms_from_its_middle_ang": ["Sn -0.15 0.10 1.62", "Sn 0.41 1.98 -0.54", "Sn 1.47 -1.04 -0.54", "Sn -1.73 -1.04 -0.54"], "nearest_slab_atoms_ang": ["W -2.53 -2.18 -2.84", "W 1.21 3.11 -2.84", "W 2.13 0.53 -2.80", "W 0.21 -2.18 -2.80", "W 3.00 -2.12 -2.78", "W -0.65 0.46 -2.81", "W -3.40 0.46 -2.80", "W -1.56 3.05 -2.80"]}}, "lone_adatom": {"binding_against_the_free_atom_eV": {"r²SCAN+rVV10": 4.69, "RPBE": 3.89, "PBEsol": 4.73}, "in_r²SCAN+rVV10": {"each_atom's_nearest_in_the_slab_ang": ["W 2.75, W 2.75, W 3.10, W 3.10"], "heights_over_the_clean_slab's_highest_atom_but_H_ang": [2.2], "largest_move_of_a_slab_atom_but_H_ang": 0.08, "bader_charge_e": -0.05, "atoms'_Hirshfeld_moments_muB": [0.0], "moment_of_the_cell_muB": 0.0, "work_function_eV": 4.93}}, "free_atom's_unpaired_electrons": {"r²SCAN+rVV10": 2.0, "RPBE": 2.0, "PBEsol": 2.0}, "clean_slab_in_r²SCAN+rVV10": {"work_function_eV": 4.98}, "other_runs": "Those of the lone adatom, the clean slab and the other references are in this pair's record of two atoms, and each smaller cluster's in its own.", "notes_on_the_results": {"doubts": ["The program questioned the state or energy of the free atom in PBEsol (fractionally_occupied_shell)."]}, "run_times": ["search for a cluster's structures on the learned potential PET-MAD-S v1.6.0 (100 atoms): 523 s on 8 vCPUs (AMD EPYC).", "search for a cluster's structures on the learned potential PET-OMat-S v1.0.0 (100 atoms): 268 s on 8 vCPUs (Intel Xeon).", "r²SCAN+rVV10 points of a first look at a cluster (first steps chosen on PET-MAD-S v1.6.0, corrected to them), in the DFT code, 5 runs (100 atoms): 146 to 600 s each on 8 vCPUs (AMD EPYC, Intel Xeon).", "r²SCAN+rVV10 points of a first look at a cluster (first steps chosen on PET-OMat-S v1.0.0, corrected to them), in the DFT code, 5 runs (100 atoms): 180 to 450 s each on 8 vCPUs (AMD EPYC, AMD EPYC 9755, Intel Xeon).", "r²SCAN+rVV10 points that relax a cluster (first steps chosen on PET-OMat-S v1.0.0, corrected to them), in the DFT code (100 atoms): 298 s on 8 vCPUs (Intel Xeon).", "r²SCAN+rVV10 points that relax a cluster (first steps chosen on PET-MAD-S v1.6.0, corrected to them), in the DFT code (100 atoms): 1,249 s on 8 vCPUs (Intel Xeon).", "r²SCAN+rVV10 points that relax a cluster, with the search for lower states (first steps chosen on PET-OMat-S v1.0.0, corrected to them), in the DFT code, 2 runs (100 atoms): 905 to 908 s each on 32 vCPUs (AMD EPYC 9755).", "RPBE points that relax a cluster, with the search for lower states (first steps chosen on PET-OMat-S v1.0.0, corrected to them), in the DFT code, 2 runs (100 atoms): 259 to 939 s each on 32 vCPUs (Intel Xeon).", "PBEsol points that relax a cluster, with the search for lower states (first steps chosen on PET-OMat-S v1.0.0, corrected to them), in the DFT code, 2 runs (100 atoms): 169 to 268 s each on 32 vCPUs (Intel Xeon).", "r²SCAN+rVV10 single points of a cluster lifted off its slab, with the search for lower states, in the DFT code, 2 runs (4 atoms): 231 to 240 s each on 8 vCPUs (AMD EPYC 9755)."]}